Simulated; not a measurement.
{"series": "Diffusion of Ge in place of Al, with one Al vacancy, along grain boundaries of CuAl2 (θ phase)", "what_changes": "the boundary", "about": "These values are gathered from the members' own records, and the series may have further members that aren't given here. A pair of members is compared in the methods that have both. The methods disagree on it if two put it in opposite orders, each by more than any stated margin, and it's otherwise too close to tell if one is within that margin. Signs are counted likewise. A percentage is null where the mean size is within the margin. Agreement between methods doesn't show that they're right.", "quantities": [{"quantity": "migration barrier in the easiest direction, in eV", "methods_and_checks": ["r²SCAN forms and saddles in the DFT code, from a learned potential's search, with the other methods as single points on those structures, scaled to their own lattices. They're at 0 K, with one defect in a small periodic cell. Each migration barrier counts from the lowest state in its own cell, so a boundary that binds the mover can have a higher one than the crystal and still carry more. A migration barrier leaves out the cost of forming the defect. Antisites weren't sought beside a guest, while one of the host's own defects stands for any small group that was found with that atom less or more. Too few measurements could be compared to pass or fail our migration barriers in conducting compounds. The mean error of r²SCAN was 1.56 eV for 3 loosely measured activation energies of guests in films of TiN (205% of their size, with all of ours too high). Such measurements disagree widely, and a film may have open gaps between its grains."], "members": [{"member": "(112)[1-10] symmetric tilt boundary", "note": "At the boundary a lone Al vacancy's lowest form has antisites in r²SCAN. Those weren't sought systematically beside the guest, so the pair may be only metastable, and its values don't compare with that vacancy's.", "r²SCAN": 0.99, "PBEsol": 0.97, "RPBE": 0.93}, {"member": "Σ5 (310)[001] symmetric tilt boundary", "r²SCAN": 1.2, "PBEsol": 1.22, "RPBE": 1.05}, {"member": "(211) twin boundary", "note": "At the boundary a lone Al vacancy's lowest form has antisites in r²SCAN. Those weren't sought systematically beside the guest, so the pair may be only metastable, and its values don't compare with that vacancy's.", "r²SCAN": 0.95, "PBEsol": 0.83, "RPBE": 0.8}], "agreement": {"margin": 0.05, "all methods": {"on_each_member's_sign": {"agree": 3, "disagree": 0}, "on_each_pair's_order": {"agree": 2, "disagree": 0, "too_close_to_tell": 1}}, "PBEsol against r²SCAN": {"on_each_member's_sign": {"agree": 3, "disagree": 0}, "on_each_pair's_order": {"agree": 2, "disagree": 0, "too_close_to_tell": 1}, "mean_difference": -0.04, "mean_absolute_difference_as_percent_of_the_mean_size": 5.1, "mean_absolute_difference_in_changes_between_members_as_percent_of_their_mean_size": 56.0}, "RPBE against r²SCAN": {"on_each_member's_sign": {"agree": 3, "disagree": 0}, "on_each_pair's_order": {"agree": 2, "disagree": 0, "too_close_to_tell": 1}, "mean_difference": -0.12, "mean_absolute_difference_as_percent_of_the_mean_size": 11.5, "mean_absolute_difference_in_changes_between_members_as_percent_of_their_mean_size": 36.0}}}, {"quantity": "segregation energy of the lowest state, in eV (negative where it's bound)"}, {"quantity": "migration barrier in the easiest direction less the perfect crystal's, in eV", "methods_and_checks": ["r²SCAN forms and saddles in the DFT code, from a learned potential's search, with the other methods as single points on those structures, scaled to their own lattices. They're at 0 K, with one defect in a small periodic cell. Each migration barrier counts from the lowest state in its own cell, so a boundary that binds the mover can have a higher one than the crystal and still carry more. A migration barrier leaves out the cost of forming the defect. Antisites weren't sought beside a guest, while one of the host's own defects stands for any small group that was found with that atom less or more. Too few measurements could be compared to pass or fail our migration barriers in conducting compounds. The mean error of r²SCAN was 1.56 eV for 3 loosely measured activation energies of guests in films of TiN (205% of their size, with all of ours too high). Such measurements disagree widely, and a film may have open gaps between its grains."], "members": [{"member": "(112)[1-10] symmetric tilt boundary", "note": "At the boundary a lone Al vacancy's lowest form has antisites in r²SCAN. Those weren't sought systematically beside the guest, so the pair may be only metastable, and its values don't compare with that vacancy's.", "r²SCAN": 0.31, "PBEsol": 0.38, "RPBE": 0.34}, {"member": "Σ5 (310)[001] symmetric tilt boundary", "r²SCAN": 0.52, "PBEsol": 0.63, "RPBE": 0.46}, {"member": "(211) twin boundary", "note": "At the boundary a lone Al vacancy's lowest form has antisites in r²SCAN. Those weren't sought systematically beside the guest, so the pair may be only metastable, and its values don't compare with that vacancy's.", "r²SCAN": 0.26, "PBEsol": 0.24, "RPBE": 0.21}], "agreement": {"margin": 0.05, "all methods": {"on_each_member's_sign": {"agree": 3, "disagree": 0}, "on_each_pair's_order": {"agree": 2, "disagree": 0, "too_close_to_tell": 1}}, "PBEsol against r²SCAN": {"on_each_member's_sign": {"agree": 3, "disagree": 0}, "on_each_pair's_order": {"agree": 2, "disagree": 0, "too_close_to_tell": 1}, "mean_difference": 0.0533, "mean_absolute_difference_as_percent_of_the_mean_size": 18.3, "mean_absolute_difference_in_changes_between_members_as_percent_of_their_mean_size": 50.0}, "RPBE against r²SCAN": {"on_each_member's_sign": {"agree": 3, "disagree": 0}, "on_each_pair's_order": {"agree": 2, "disagree": 0, "too_close_to_tell": 1}, "mean_difference": -0.0267, "mean_absolute_difference_as_percent_of_the_mean_size": 12.8, "mean_absolute_difference_in_changes_between_members_as_percent_of_their_mean_size": 34.6}}}, {"quantity": "activation energy of that mover's dilute flux in the easiest direction less the perfect crystal's, in eV (with the segregation energy counted)", "methods_and_checks": ["r²SCAN forms and saddles in the DFT code, from a learned potential's search, with the other methods as single points on those structures, scaled to their own lattices. They're at 0 K, with one defect in a small periodic cell. Each migration barrier counts from the lowest state in its own cell, so a boundary that binds the mover can have a higher one than the crystal and still carry more. A migration barrier leaves out the cost of forming the defect. Antisites weren't sought beside a guest, while one of the host's own defects stands for any small group that was found with that atom less or more. Too few measurements could be compared to pass or fail our migration barriers in conducting compounds. The mean error of r²SCAN was 1.56 eV for 3 loosely measured activation energies of guests in films of TiN (205% of their size, with all of ours too high). Such measurements disagree widely, and a film may have open gaps between its grains. "], "members": [{"member": "(112)[1-10] symmetric tilt boundary", "note": "At the boundary a lone Al vacancy's lowest form has antisites in r²SCAN. Those weren't sought systematically beside the guest, so the pair may be only metastable, and its values don't compare with that vacancy's.", "r²SCAN": -0.55, "PBEsol": -0.53, "RPBE": -0.47}, {"member": "Σ5 (310)[001] symmetric tilt boundary", "r²SCAN": -0.42, "PBEsol": -0.35, "RPBE": -0.38}, {"member": "(211) twin boundary", "note": "At the boundary a lone Al vacancy's lowest form has antisites in r²SCAN. Those weren't sought systematically beside the guest, so the pair may be only metastable, and its values don't compare with that vacancy's.", "r²SCAN": -0.38, "PBEsol": -0.37, "RPBE": -0.38}], "agreement": {"margin": 0.05, "all methods": {"on_each_member's_sign": {"agree": 3, "disagree": 0}, "on_each_pair's_order": {"agree": 2, "disagree": 0, "too_close_to_tell": 1}}, "PBEsol against r²SCAN": {"on_each_member's_sign": {"agree": 3, "disagree": 0}, "on_each_pair's_order": {"agree": 2, "disagree": 0, "too_close_to_tell": 1}, "mean_difference": 0.0333, "mean_absolute_difference_as_percent_of_the_mean_size": 7.4, "mean_absolute_difference_in_changes_between_members_as_percent_of_their_mean_size": 35.3}, "RPBE against r²SCAN": {"on_each_member's_sign": {"agree": 3, "disagree": 0}, "on_each_pair's_order": {"agree": 2, "disagree": 0, "too_close_to_tell": 1}, "mean_difference": 0.04, "mean_absolute_difference_as_percent_of_the_mean_size": 8.9, "mean_absolute_difference_in_changes_between_members_as_percent_of_their_mean_size": 47.1}}}]}